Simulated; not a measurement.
{"formula": "Ti2Zn5Si", "space_group": "Pbam", "property": "Bader charges", "method": {"name": "r²SCAN, with Bader's analysis of the density", "program": "our DFT code", "known_error": "In our tests on over 100 crystals, our DFT code's and VASP's mean charges of an element differed by 0.01 e in the median, and by about 0.3 e at most, in perchlorates, where our DFT code's match a calculation with all the electrons."}, "notes": ["Sites are numbered by element in the order of the structure's list, and are given only where an element's atoms differ by 0.05 e or more.", "A Bader charge is not an oxidation state: in a salt it's usually smaller, and in an alloy it also counts how the atoms share the space.", "Our own script averages the atoms' charges, and gives any maximum of the density on a bond between two like atoms of a non-metal or metalloid to those atoms.", "Electrons between the atoms, as in an electride, count as an atom's unless the density has a maximum there."], "values": {"mean_charges_e": {"Ti": 1.25, "Zn": -0.3, "Si": -0.99}, "charges_of_unlike_sites_e": {"Zn1": -0.31, "Zn2": -0.27, "Zn3": -0.32}, "mean_basin_volumes_Å3": {"Ti": 10.6, "Zn": 14.8, "Si": 18.6}}, "structure": {"cell": {"a": 5.495, "b": 10.989, "c": 3.78}, "sites": [["Ti", "4g", 0.2222, 0.3848, 0], ["Zn", "2b", 0, 0, 0.5], ["Zn", "4g", 0.2241, 0.1331, 0], ["Zn", "4h", 0.0224, 0.753, 0.5], ["Si", "2d", 0, 0.5, 0.5]], "relaxed_in": "r²SCAN", "starting_structure": "a guess, made by putting other elements into another crystal's structure, and relaxing or resizing it with learned potentials"}, "ground_state": {"method": "r²SCAN", "program": "our DFT code", "energy_above_hull_meV_per_atom": 0, "magnetic_order": "none"}, "run_times": {"this_property": ["Our DFT code, r²SCAN single point with Bader charges (16 atoms, 420 k-points): 22 s on 16 vCPUs (AMD EPYC)."]}}